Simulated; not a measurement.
{"series": "Selective deposition: MoCl₅ [molybdenum pentachloride] on a layer of FC₆H₄NH₂ [4-fluoroaniline] on each surface", "what_changes": "the surface", "about": "These values are gathered from the members' own records, and the series may have further members that aren't given here. A pair of members is compared in the methods that have both. The methods disagree on it if two put it in opposite orders, each by more than any stated margin, and it's otherwise too close to tell if one is within that margin. Signs are counted likewise. A percentage is null where the mean size is within the margin. Agreement between methods doesn't show that they're right.", "quantities": [{"quantity": "the whole precursor's adsorption energy on the full layer, in eV", "methods_and_checks": ["Plane-wave PAW DFT on slabs in the DFT code. Learned potentials proposed the structures, r²SCAN+rVV10 converged them, and any other method is a single point on those. Energies have no zero-point terms. Each member has the fastest of its searched reactions, by transition-state theory at 250 °C and 10 Pa, so the sort can change along the series. A product can fall back until its by-product leaves, or until a further step uses it up, which is assumed to take a second. An H atom that splits off an arriving molecule on a metal is assumed not to return. The layer is one packing in a small periodic cell, on an ideal slab, and a missing molecule repeats in every cell. A real layer has a range of gaps, and boundaries and dirt, and can spread aside to make room. A co-reactant can also change it, as by hydrolysing a silane's remaining ligands. So these numbers don't say whether a real film grows. No barrier in a layer has been checked against a measurement. Forty cases on layers were searched again, from another seed and with twice the effort. In r²SCAN+rVV10, 76 bound states moved by 0.06 eV on average (5% of the binding), and three were lower by 0.2 to 0.9 eV. 126 reactions' tops moved by 0.15 eV (13% of their mean distance from the gas's level): 12 were lower by 0.2 to 1.3 eV, and 14 higher by 0.2 to 1.0. So the fastest rate at 250 °C moved over a hundredfold on 17 of 75 faces. Both searches share their potentials and their rules for sites, and can miss the same path. These are calculated steps on ideal slabs, and no forecast of whether or where a film grows, even where the methods agree. A rule that we built on such steps called 22 of 50 published cases of selective deposition rightly (44%), where always saying “no selectivity” gets 25."], "members": [{"member": "amorphous Al₂O₃ with 7.2 OH per nm²", "note": "It's held by a transfer of charge, with no bond, and so this depends on its coverage.", "r²SCAN+rVV10": -1.19, "rev-vdW-DF2": -0.64, "optB88-vdW": -1.03, "HSE06-D3(BJ)": -1.4}, {"member": "bare Mo(110)", "note": "It's held by a transfer of charge, with no bond, and so this depends on its coverage.", "r²SCAN+rVV10": -2.01, "rev-vdW-DF2": -1.51, "optB88-vdW": -1.76}]}, {"quantity": "the energy of the fastest reaction's top on the full layer, from the reactants, in eV"}, {"quantity": "the whole precursor's adsorption energy on the layer with one molecule missing, in eV", "methods_and_checks": ["Plane-wave PAW DFT on slabs in the DFT code. Learned potentials proposed the structures, r²SCAN+rVV10 converged them, and any other method is a single point on those. Energies have no zero-point terms. Each member has the fastest of its searched reactions, by transition-state theory at 250 °C and 10 Pa, so the sort can change along the series. A product can fall back until its by-product leaves, or until a further step uses it up, which is assumed to take a second. An H atom that splits off an arriving molecule on a metal is assumed not to return. The layer is one packing in a small periodic cell, on an ideal slab, and a missing molecule repeats in every cell. A real layer has a range of gaps, and boundaries and dirt, and can spread aside to make room. A co-reactant can also change it, as by hydrolysing a silane's remaining ligands. So these numbers don't say whether a real film grows. No barrier in a layer has been checked against a measurement. Forty cases on layers were searched again, from another seed and with twice the effort. In r²SCAN+rVV10, 76 bound states moved by 0.06 eV on average (5% of the binding), and three were lower by 0.2 to 0.9 eV. 126 reactions' tops moved by 0.15 eV (13% of their mean distance from the gas's level): 12 were lower by 0.2 to 1.3 eV, and 14 higher by 0.2 to 1.0. So the fastest rate at 250 °C moved over a hundredfold on 17 of 75 faces. Both searches share their potentials and their rules for sites, and can miss the same path. These are calculated steps on ideal slabs, and no forecast of whether or where a film grows, even where the methods agree. A rule that we built on such steps called 22 of 50 published cases of selective deposition rightly (44%), where always saying “no selectivity” gets 25."], "members": [{"member": "amorphous Al₂O₃ with 7.2 OH per nm²", "r²SCAN+rVV10": -1.55, "rev-vdW-DF2": -0.83, "optB88-vdW": -1.22, "HSE06-D3(BJ)": -1.72}, {"member": "bare Mo(110)", "r²SCAN+rVV10": -5.32, "rev-vdW-DF2": -4.75, "optB88-vdW": -4.62}]}, {"quantity": "the energy of the fastest reaction's top on the layer with one molecule missing, from the reactants, in eV"}]}